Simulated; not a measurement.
{"material": "I4₁/amd TiO₂(112) on Fd-3m Si(100)", "family": "junctions of semiconductors and insulators", "design": {"substrate": "Si", "film": "TiO2 I4_1/amd", "fit": 1}, "method": "One abrupt interface between two stoichiometric slabs in vacuum, at 0 K, with the film strained to the substrate. Indices are on the axes of each space group's standard setting. Each crystal was relaxed beforehand in r²SCAN+rVV10 in VASP. The learned potential PET-MAD ranked its faces and endings, and with D3 chose the arrangement, and but for magnetic metals and some other magnets set the film's thinning and inner displacements and each slab's far face, which DFT holds as they are. r²SCAN+rVV10 in our DFT code (PAW, 480 eV, dipole correction) relaxed up to 6 Å on each side of the interface, and the same atoms of each slab alone, for up to three pairs of endings. The values are those of the pair with the highest work of separation less the cost of its two cuts, which is the potential's less what the bare slabs gain in DFT. Band edges are those of the unstrained bulk crystals in HSE06, plus any spin–orbit shift from r²SCAN in VASP, lined up by the atoms' potentials in each slab's middle, and followed to the interface along any field there.", "check_against_measurements": {"summary": "The valence offsets were compared with published measurements on 103 pairs, whatever face was measured, and the conduction offsets on 40, many of them derived from measured gaps. They were 0.91 and 0.93 eV off (root mean square). Half of the valence offsets were within 0.38 eV, but 19 missed by over 1 eV, and the worst by 3.9 eV. Sorted afterwards, those with a face that is said to be made neutral by a partly filled plane, or with a warning of a field, did no better than predicting no change, and those with a gap of over 6 eV were about 1.2 eV off. The work and the dipole are unchecked. About a fifth of the library was added after this comparison: most of its magnets, ordered alloys and semimetals, every crystal of over 24 atoms, and those with Pr, Nd or a noble gas.", "properties": {"valence offset": {"bar": "missed, with a mean error in a change of 0.92 eV, against a bar of 0.35 and 1.76 for predicting no change", "least_change_taken_as_resolved": "0.95 eV"}, "conduction offset": {"bar": "missed, with a mean error in a change of 0.70 eV, against a bar of 0.35 and 1.42 for predicting no change", "least_change_taken_as_resolved": "0.95 eV"}}}, "known_limit": "Our DFT code often warns that a k-mesh, which is shifted off Γ, lacks the crystal's symmetry. For 107 bulk crystals with that warning, the HSE06 gaps were within 0.1 eV of VASP's. Its effect on the slabs is untested.", "warnings": ["Nothing tests how far the two crystals would react in time, or whether this interface could be grown. Other faces, endings or oxygen contents can give very different values."], "caution": "Some of these results are doubtful; see the notes after them.", "substrate": {"formula": "Si", "space_group": "Fd-3m", "lattice_lengths_A": [5.431, 5.431, 5.431], "face": "(100)", "cells_in_the_ending": 1, "outer_planes_before_relaxing": "Si, Si at 1.4 Å, Si at 2.7 Å", "hse06_gap_eV": 1.12, "r2scan_rvv10_gap_without_spin_orbit_coupling_eV": 0.72, "spin_orbit_coupling_included": false, "bare_ionisation_energy_eV": 5.26, "bare_electron_affinity_eV": 4.14}, "film": {"formula": "TiO2", "space_group": "I4_1/amd", "lattice_lengths_A": [3.785, 3.785, 9.516], "face": "(112)", "cells_in_the_ending": 1, "outer_planes_before_relaxing": "O₂, Ti₂ at 1.0 Å, O₂ at 1.9 Å, O₂ at 2.3 Å", "on_the_relaxed_bare_face": "each element's outermost atom lies at a depth of 0.0 Å for O and 1.0 Å for Ti", "note": "The lattice lengths are the unstrained crystal's, and the bare levels the strained film's.", "hse06_gap_eV": 3.59, "r2scan_rvv10_gap_without_spin_orbit_coupling_eV": 2.48, "spin_orbit_coupling_included": false, "bare_ionisation_energy_eV": 8.76, "bare_electron_affinity_eV": 5.17}, "fit": "1 cell of TiO₂(112) on 2 of Si(100), with [11-1] along [001], in 29.5 Å² and 86 atoms; the film is strained by +1.5% and −0.5% in the plane and −0.6% along its normal", "values": {"valence_offset_eV": -3.38, "conduction_offset_eV": -0.9, "work_of_separation_J_per_m2": 1.38, "shortest_distance_across_A": 1.7, "interface_dipole_eV": 0.13, "alignment": "staggered (type II), with the lower conduction edge in TiO₂ and the higher valence edge in Si"}, "standard_errors": {"valence_offset_eV": 0.2, "conduction_offset_eV": 0.2, "interface_dipole_eV": 0.2}, "definitions": {"valence_offset_eV": "The film's valence edge less the substrate's.", "conduction_offset_eV": "The film's conduction edge less the substrate's.", "work_of_separation_J_per_m2": "The energy to part the interface into two relaxed slabs, with the film still strained.", "shortest_distance_across_A": "The shortest distance between an atom of the substrate and one of the film.", "interface_dipole_eV": "How far joining raises the film's levels against the substrate's, from where a common vacuum level puts them.", "standard_errors": "Rough allowances for tied endings, a field in a slab, charge in r²SCAN's bands or a semimetal's gap on the k-mesh. They aren't statistical, and leave out the method's own error."}, "search": ["the learned potential PET-MAD, with D3's dispersion, relaxed 32 placings, and has a work of separation of 1.50 J/m² for this one", "Si ends, before relaxing and in one cell of its face, in Si, Si at 1.4 Å, Si at 2.7 Å", "TiO₂ ends, before relaxing and in one cell of its face, in O₂, Ti₂ at 1.0 Å, O₂ at 1.9 Å, O₂ at 2.3 Å", "the far face of Si, away from the interface, is capped with hydrogen, which the count of atoms includes"], "other_endings": [], "bonding": "shortest distance across 1.70 Å (O–Si, the film's atom first); contacts within 1.17 times their covalent radii and 0.7 Å of both atoms' shortest: O–Si 3.4 per nm² at 1.70 Å, Ti–Si 3.4 per nm² at 2.85 Å", "structure": {"cell_A": [[3.84, 3.84, 0.0], [-3.84, 3.84, 0.0], [0.0, 0.0, 56.0]], "symbols": "Si Si Si Si Si Si Si Si Si Si Si Si Si Si Si Si Si H H Si Si Si Si Si Si Si Si Si Si Si Si Si Si Si Si Si H H O O Ti Ti O O O O Ti Ti O O O O Ti Ti O O O O Ti Ti O O O O Ti Ti O O O O Ti Ti O O O O Ti Ti O O O O Ti Ti O O", "substrate_atoms": 38, "positions_from_the_learned_potential_A": [[1.92, 2.22, 8.04], [-0.0, 1.9, 9.33], [0.0, 7.66, 10.69], [-1.92, 3.84, 12.05], [-1.92, 5.76, 13.4], [0.0, 1.92, 14.76], [0.0, 0.0, 16.12], [-1.92, 3.84, 17.47], [-1.92, 5.76, 18.83], [0.0, 1.92, 20.19], [-3.84, 3.84, 21.55], [-1.92, 3.84, 22.9], [-1.92, 5.76, 24.26], [0.0, 1.91, 25.68], [0.0, 7.59, 27.0], [-1.93, 3.78, 28.4], [1.1, 1.93, 29.41], [1.91, 3.69, 7.82], [-1.92, 5.5, 6.67], [-1.92, 2.22, 8.04], [-0.0, 5.74, 9.33], [0.0, 3.82, 10.69], [1.92, 3.84, 12.05], [1.92, 5.76, 13.4], [0.0, 5.76, 14.76], [0.0, 3.84, 16.12], [1.92, 3.84, 17.47], [-1.92, 1.92, 18.83], [0.0, 5.76, 20.19], [0.0, 3.84, 21.55], [1.92, 3.84, 22.9], [1.92, 5.76, 24.26], [-0.0, 5.76, 25.57], [-0.03, 3.92, 26.98], [1.9, 3.89, 28.34], [-1.29, 1.89, 29.72], [-1.93, 3.69, 7.82], [1.92, 5.5, 6.67], [-0.4, 4.64, 49.33], [-1.49, 1.89, 49.33], [0.76, 5.62, 48.34], [-0.51, 3.05, 48.34], [1.01, 4.18, 47.34], [-1.96, 3.3, 47.35], [0.46, 1.78, 47.11], [-0.51, 6.59, 47.11], [1.68, 2.9, 46.08], [-3.23, 3.97, 46.08], [-1.94, 5.14, 45.12], [2.85, 4.2, 45.12], [-2.47, 2.74, 44.74], [0.45, 3.66, 44.74], [-1.24, 3.93, 43.78], [1.64, 4.89, 43.78], [-0.99, 2.27, 42.81], [-0.02, 5.15, 42.82], [2.38, 3.7, 42.44], [-2.42, 4.66, 42.43], [-0.25, 1.08, 41.46], [-1.21, 5.88, 41.47], [0.01, 7.1, 40.49], [0.97, 2.31, 40.5], [-0.46, 4.7, 40.12], [-1.43, 1.81, 40.11], [0.75, 5.92, 39.15], [-0.21, 3.04, 39.15], [1.01, 4.26, 38.17], [-1.87, 3.3, 38.18], [0.53, 1.86, 37.8], [-0.43, 6.65, 37.79], [1.75, 3.08, 36.83], [-3.05, 4.04, 36.83], [-1.8, 5.22, 35.88], [2.95, 4.33, 35.86], [-2.39, 2.83, 35.44], [0.55, 3.78, 35.44], [-1.13, 4.01, 34.48], [1.76, 5.04, 34.56], [-0.96, 2.39, 33.43], [0.15, 5.11, 33.4], [2.51, 3.8, 33.24], [-2.36, 4.88, 33.3], [-0.04, 1.11, 32.19], [-0.99, 6.13, 32.34], [0.09, 7.18, 31.3], [1.47, 1.96, 31.05]], "relaxed_positions_A": [[1.92, 2.22, 8.04], [-0.0, 1.9, 9.33], [0.0, 7.66, 10.69], [-1.92, 3.84, 12.05], [-1.92, 5.76, 13.4], [0.0, 1.92, 14.76], [0.0, 0.0, 16.12], [-1.92, 3.84, 17.47], [-1.92, 5.76, 18.83], [0.0, 1.92, 20.19], [-3.84, 3.84, 21.55], [-1.92, 3.84, 22.9], [-1.92, 5.76, 24.26], [0.01, 1.92, 25.68], [0.02, 7.6, 26.99], [-1.9, 3.8, 28.39], [1.13, 1.95, 29.38], [1.91, 3.69, 7.82], [-1.92, 5.5, 6.67], [-1.92, 2.22, 8.04], [-0.0, 5.74, 9.33], [0.0, 3.82, 10.69], [1.92, 3.84, 12.05], [1.92, 5.76, 13.4], [0.0, 5.76, 14.76], [0.0, 3.84, 16.12], [1.92, 3.84, 17.47], [-1.92, 1.92, 18.83], [0.0, 5.76, 20.19], [0.0, 3.84, 21.55], [1.92, 3.84, 22.9], [1.92, 5.76, 24.26], [-0.0, 5.76, 25.57], [-0.01, 3.92, 26.99], [1.93, 3.91, 28.34], [-1.25, 1.91, 29.7], [-1.93, 3.69, 7.82], [1.92, 5.5, 6.67], [-0.44, 4.62, 49.32], [-1.53, 1.87, 49.31], [0.72, 5.6, 48.32], [-0.55, 3.03, 48.32], [0.97, 4.16, 47.32], [-1.99, 3.28, 47.33], [0.42, 1.76, 47.1], [-0.55, 6.57, 47.1], [1.64, 2.88, 46.07], [-3.27, 3.96, 46.07], [-1.97, 5.12, 45.1], [2.81, 4.18, 45.1], [-2.51, 2.72, 44.72], [0.41, 3.64, 44.72], [-1.28, 3.91, 43.77], [1.6, 4.87, 43.77], [-1.03, 2.25, 42.79], [-0.06, 5.13, 42.8], [2.34, 3.69, 42.42], [-2.46, 4.64, 42.41], [-0.29, 1.07, 41.45], [-1.25, 5.87, 41.45], [-0.03, 7.09, 40.47], [0.93, 2.29, 40.48], [-0.5, 4.68, 40.1], [-1.47, 1.8, 40.09], [0.71, 5.9, 39.13], [-0.25, 3.03, 39.13], [0.97, 4.25, 38.16], [-1.91, 3.29, 38.16], [0.5, 1.84, 37.79], [-0.47, 6.64, 37.78], [1.71, 3.06, 36.81], [-3.09, 4.02, 36.81], [-1.84, 5.21, 35.87], [2.93, 4.3, 35.84], [-2.4, 2.82, 35.44], [0.52, 3.78, 35.44], [-1.16, 4.02, 34.46], [1.73, 5.04, 34.54], [-0.98, 2.39, 33.42], [0.12, 5.13, 33.41], [2.47, 3.81, 33.2], [-2.37, 4.87, 33.28], [-0.07, 1.11, 32.17], [-1.02, 6.13, 32.31], [0.07, 7.15, 31.29], [1.43, 1.98, 31.05]], "largest_force_eV_per_A": 0.012}, "notes_on_the_results": {"warnings": ["The slab of TiO₂ carries a field, by which its levels are put 0.16 eV lower at the interface than in its middle. The values are less sure for that.", "In r²SCAN's narrower gaps the two crystals' bands overlap, so charge that passes between them may make the offsets too small."]}, "run_times": ["structure search with the learned potential PET-MAD and D3 (86 atoms): 201 s on 16 vCPUs (AMD EPYC).", "r²SCAN+rVV10 potentials and edges of a bulk crystal in our DFT code, 2 runs (2 to 6 atoms): 5 to 7 s each on 16 vCPUs (Intel Xeon).", "HSE06 band edges of a bulk crystal in our DFT code, 2 runs (2 to 6 atoms): 6 to 8 s each on 16 vCPUs (AMD EPYC, Intel Xeon).", "r²SCAN+rVV10 relaxation of a slab in our DFT code, 3 runs (38 to 86 atoms): 59 to 179 s each on 16 vCPUs (AMD EPYC).", "r²SCAN+rVV10 single point of a slab in our DFT code, 3 runs (38 to 86 atoms): 12 to 38 s each on 16 vCPUs (AMD EPYC)."]}